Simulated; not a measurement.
{"series": "Adsorption of the compounds SiX4 on fluorinated monoclinic HfO₂(001), with 7.6 bridging F per nm², beyond DFT", "what_changes": "the ligands", "about": "These values are gathered from the members' own records, and the series may have further members that aren't given here. A pair of members is compared in the methods that have both. The methods disagree on it if two put it in opposite orders, each by more than any stated margin, and it's otherwise too close to tell if one is within that margin. Signs are counted likewise. A percentage is null where the mean size is within the margin. Agreement between methods doesn't show that they're right.", "quantities": [{"quantity": "adsorption energy, in eV", "methods_and_checks": ["Plane-wave PAW DFT, with one adsorbate in a periodic slab's cell. A learned potential proposed the poses, r²SCAN+rVV10 relaxed the best, and the other functionals took its lowest structure, which they relaxed again on metals and left as it was elsewhere, so another form may be lower in them. Each value is for the lowest structure found in which the adsorbate stays whole, counted from the clean slab and the free adsorbate, and is negative for binding. A member that reacted in every start, or in effect in its lowest structure, is missing. Reactions weren't searched for and no barrier was calculated, so a member with no remark on a lower product may be only metastable too. Members can also differ in their cell, as each one's coverage shows, and unlike surfaces in their slab's thickness and in how fully they're ended. The methods beyond DFT are single points on r²SCAN+rVV10's structures. The RPA takes the whole slab and PBEsol's orbitals, and rSE adds renormalised single excitations. A CCSD(T)-corrected value is RPA+rSE's on the slab, or failing that r²SCAN+rVV10's, plus CCSD(T)'s difference from it on a capped cluster."], "members": [{"member": "SiH4", "note": "0.9 per nm²; H bonded to the surface's Hf at 2.27 Å; counted from a metastable form of the clean slab; in r²SCAN+rVV10 its class is unchecked against measurements; in RPA+rSE its class is unchecked against measurements", "RPA+rSE": -0.46, "RPA": -0.33, "r²SCAN+rVV10": -0.45, "rev-vdW-DF2": -0.36, "RPBE-D3": -0.33, "HSE06-D3": -0.49, "ωB97M-V": -0.47}, {"member": "SiCl4", "note": "0.9 per nm²; Cl bonded to the surface's Hf at 3.00 Å; counted from a metastable form of the clean slab; the search also met a lower product of a reaction, at -1.68 eV in r²SCAN+rVV10; in r²SCAN+rVV10 its class is unchecked against measurements; in RPA+rSE its class is unchecked against measurements", "RPA+rSE": -0.55, "RPA": -0.41, "r²SCAN+rVV10": -0.57, "rev-vdW-DF2": -0.43, "RPBE-D3": -0.4, "HSE06-D3": -0.69, "ωB97M-V": -0.61}], "agreement": {"margin": 0.05, "all methods": {"on_each_member's_sign": {"agree": 2, "disagree": 0}, "on_each_pair's_order": {"agree": 1, "disagree": 0}}, "RPA against RPA+rSE": {"on_each_member's_sign": {"agree": 2, "disagree": 0}, "on_each_pair's_order": {"agree": 1, "disagree": 0}, "mean_difference": 0.135, "mean_absolute_difference_as_percent_of_the_mean_size": 26.7, "mean_absolute_difference_in_changes_between_members_as_percent_of_their_mean_size": 11.1}, "r²SCAN+rVV10 against RPA+rSE": {"on_each_member's_sign": {"agree": 2, "disagree": 0}, "on_each_pair's_order": {"agree": 1, "disagree": 0}, "mean_difference": -0.005, "mean_absolute_difference_as_percent_of_the_mean_size": 3.0, "mean_absolute_difference_in_changes_between_members_as_percent_of_their_mean_size": 33.3}, "rev-vdW-DF2 against RPA+rSE": {"on_each_member's_sign": {"agree": 2, "disagree": 0}, "on_each_pair's_order": {"agree": 1, "disagree": 0}, "mean_difference": 0.11, "mean_absolute_difference_as_percent_of_the_mean_size": 21.8, "mean_absolute_difference_in_changes_between_members_as_percent_of_their_mean_size": 22.2}, "RPBE-D3 against RPA+rSE": {"on_each_member's_sign": {"agree": 2, "disagree": 0}, "on_each_pair's_order": {"agree": 1, "disagree": 0}, "mean_difference": 0.14, "mean_absolute_difference_as_percent_of_the_mean_size": 27.7, "mean_absolute_difference_in_changes_between_members_as_percent_of_their_mean_size": 22.2}, "HSE06-D3 against RPA+rSE": {"on_each_member's_sign": {"agree": 2, "disagree": 0}, "on_each_pair's_order": {"agree": 1, "disagree": 0}, "mean_difference": -0.085, "mean_absolute_difference_as_percent_of_the_mean_size": 16.8, "mean_absolute_difference_in_changes_between_members_as_percent_of_their_mean_size": 122.2}, "ωB97M-V against RPA+rSE": {"on_each_member's_sign": {"agree": 2, "disagree": 0}, "on_each_pair's_order": {"agree": 1, "disagree": 0}, "mean_difference": -0.035, "mean_absolute_difference_as_percent_of_the_mean_size": 6.9, "mean_absolute_difference_in_changes_between_members_as_percent_of_their_mean_size": 55.6}}}]}